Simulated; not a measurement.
{"formula": "Ru2RhGa3", "space_group": "Cmmm", "property": "plasma frequency and Fermi velocity", "method": {"name": "r²SCAN", "program": "The DFT code and BoltzTraP2 26.3.1", "known_error": "In our tests on 28 metals, its plasma frequencies missed the measured ones by 13% in the median and were mostly too high, most of all in the magnets Fe and FeSn, at 1.7 and 2.6 times the measured."}, "notes": ["BoltzTraP2 interpolated the bands from 1035 irreducible k-points. The sums over the Fermi surface are at 300 K, without spin–orbit coupling. The plasma frequency is Drude's, unscreened. All electrons are taken to have one mean free path λ, which isn't calculated. Correlations that make electrons heavier are left out."], "values": {"plasma_frequency_eV": 5.97, "rms_fermi_velocity_1e5_m_per_s": 5.83, "resistivity_times_mean_free_path_1e-16_ohm_m2": 9.82, "lowest_plasma_frequency_eV": 5.46, "highest_plasma_frequency_eV": 6.33, "resistivity_times_mean_free_path_along_best_axis_1e-16_ohm_m2": 8.28, "resistivity_times_mean_free_path_along_worst_axis_1e-16_ohm_m2": 11.9}, "structure": {"cell": {"a": 4.233, "b": 12.702, "c": 3.006}, "sites": [["Ru", "4i", 0, 0.3358, 0], ["Rh", "2a", 0, 0, 0], ["Ga", "2c", 0.5, 0, 0.5], ["Ga", "4j", 0, 0.1691, 0.5]], "relaxed_in": "r²SCAN", "starting_structure": "a guess, made by putting other elements into another crystal's structure, and relaxing or resizing it with learned potentials"}, "ground_state": {"method": "r²SCAN", "program": "dft", "energy_above_hull_meV_per_atom": 2, "magnetic_order": "none"}, "notes_on_the_results": {"notes": ["The plasma frequency is 6.33 eV along c, 6.08 along a and 5.46 along b, with a root mean square of 5.97. On their own k-mesh, these sums have 0.54 states per eV and atom at the Fermi level.", "The resistivity times λ is 8.28 × 10⁻¹⁶ Ω m² along c, 9.96 along a and 11.9 along b, with a harmonic mean of 9.82."]}, "run_times": {"this_property": ["r²SCAN single point with band energies, 4 runs (6 atoms, 486 k-points): from 13 s (bands at 156 k-points) to 31 s (bands at 320 k-points) on 4 vCPUs (AMD EPYC), summing to 99 s.", "r²SCAN single point with band energies (6 atoms, 486 k-points, bands at 1,035 k-points): 8 s on 16 vCPUs (AMD EPYC).", "BoltzTraP2, band interpolation and Boltzmann transport, 3 runs (6 atoms, 5 bands): from 8 s (399 irreducible k-points) to 11 s (1,035 irreducible k-points) on 4 vCPUs (AMD EPYC), summing to 28 s.", "Together these used 11 vCPU-minutes."]}}